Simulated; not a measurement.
{"title": "Au dissolved in ordered Ti₂CN", "series": ["Au in conducting nitrides, between the sites", "Au in conducting nitrides, on a metal's site", "Au in conducting nitrides, on a non-metal's site", "Guests in ordered Ti₂CN, between the sites", "Guests in ordered Ti₂CN, on the C site", "Guests in ordered Ti₂CN, on the N site", "Guests in ordered Ti₂CN, on the Ti site"], "method": "Plane-wave PAW DFT in our DFT code, in a neutral periodic cell of the ideal crystal, of fixed size, at 0 K, with no zero-point energy or spin–orbit coupling. The learned potential PET-OMat-S 1.0 proposed starting structures, and gives none of the values. r²SCAN relaxed them with quicker settings: a 2×2×2 k-mesh, a smearing of 0.2 eV, coarser grids, larger cores for a host's late metals, and plane waves that fade out around 390 eV. r²SCAN's energies are single points at those structures, on a 6×6×6 mesh (interpolated from a coarser one) with that cutoff at 510 eV and a search for lower electronic and magnetic states, and are extrapolated from a smearing of 0.1 eV to none. PBEsol, RPBE and optB86b-vdW gave single points on the coarse mesh, with spin only where r²SCAN has moments and with those structures stretched to each one's own lattice, and take r²SCAN's correction for the mesh.", "definitions": "A solution energy is that of putting one guest atom in the crystal, and is positive where that costs energy. The guest comes from face-centred cubic Au. A removed host atom joins its own pure element (hexagonal close-packed Ti; diamond; N₂ gas), so energies for different sites aren't for one equilibrium. A relaxation volume is by how much the defect would swell the crystal at a fixed shape (which the bulk modulus also assumes), from the cell's pressure. The strain energy is roughly what that swelling would take off the solution energy, and hasn't been taken off.", "known_errors": "These solution energies haven't been checked against measurements. In tests, a final mesh 1.6 times as dense moved 9 solution energies by 0.03 eV on average (0.9% of their size, and 0.06 eV at most). Cells of twice the size moved 15 solution energies by 0.05 eV on average (1.4% of their size, and 0.19 eV at most). VASP in our DFT code's place moved 9 solution energies by 0.01 eV on average (0.3% of their size, and 0.03 eV at most).", "host": {"name": "ordered Ti₂CN", "structure": "rock salt with C and N in the γ-LiFeO₂ order, as a model of the random alloy", "space_group": "I4_1/amd (141)", "r²SCAN lattice constants, Å": [4.272, 4.272, 8.582], "r²SCAN bulk modulus, GPa": 280, "supercell": "128 sites, at least 12.08 Å from their images", "formation energy, eV per atom": {"r²SCAN": -1.54, "PBEsol": -1.47, "RPBE": -1.24, "optB86b-vdW": -1.49}, "r²SCAN mean Bader charges, e": {"Ti": 1.83, "C": -1.9, "N": -1.76}}, "sites": {"on the Ti site": {"solution energy, eV": {"against pure Ti": {"r²SCAN": 8.23, "PBEsol": 8.14, "RPBE": 7.73, "optB86b-vdW": 8.08}}, "agreement": "r²SCAN, PBEsol, RPBE and optB86b-vdW put it from 7.73 to 8.23 eV, a spread of 6% of r²SCAN's value.", "in r²SCAN": {"guest's nearest atoms' distances, Å": {"C": [2.04, 2.22, 2.22], "N": [2.39, 2.39, 2.6]}, "guest's Bader charge, e": 0.25, "guest's Bader volume, Å³": 15.0, "guest's moment, μB": 0.0, "relaxation volume, Å³": 7.5, "those distances in the perfect crystal, Å": {"C": [2.12, 2.14, 2.14], "N": [2.14, 2.14, 2.17]}, "guest's distance from the site, Å": 0.29, "largest move of a host atom, Å": 0.23, "strain energy of the fixed cell, eV": 0.04, "atoms around the guest (x y z from it, Å)": "C 0.00 0.00 2.04; C 0.00 -2.19 -0.34; C 0.00 2.20 -0.34; N 2.36 0.00 -0.37; N -2.36 0.00 -0.37; N 0.00 0.00 -2.60; Ti 0.00 -2.13 1.82; Ti 0.00 2.14 1.82; Ti 2.16 0.00 1.88; Ti -2.16 0.00 1.88; Ti 2.15 -2.10 -0.35; Ti 2.15 2.10 -0.35; Ti -2.15 -2.10 -0.35; Ti -2.15 2.10 -0.35; Ti 0.00 -2.12 -2.43; Ti 0.00 2.12 -2.43; Ti 2.13 0.00 -2.49; Ti -2.13 0.00 -2.49"}}, "on the C site": {"solution energy, eV": {"against pure C": {"r²SCAN": 6.11, "PBEsol": 5.72, "RPBE": 5.63, "optB86b-vdW": 5.73}}, "agreement": "r²SCAN, PBEsol, RPBE and optB86b-vdW put it from 5.63 to 6.11 eV, a spread of 8% of r²SCAN's value.", "in r²SCAN": {"guest's nearest atoms' distances, Å": {"Ti": [2.39, 2.39, 2.4, 2.4, 2.44, 2.44], "C": [3.03, 3.03, 3.04, 3.04], "N": [3.04, 3.04, 3.04, 3.04, 3.04, 3.04, 3.05, 3.05]}, "guest's Bader charge, e": -0.94, "guest's Bader volume, Å³": 18.3, "guest's moment, μB": 0.0, "relaxation volume, Å³": 16.5, "those distances in the perfect crystal, Å": {"Ti": [2.12, 2.12, 2.14, 2.14, 2.14, 2.14]}, "guest's distance from the site, Å": 0.0, "largest move of a host atom, Å": 0.32, "strain energy of the fixed cell, eV": 0.19, "atoms around the guest (x y z from it, Å)": "Ti 0.00 -2.39 0.00; Ti 0.00 2.39 0.00; Ti -2.40 0.00 -0.01; Ti 2.40 0.00 -0.01; Ti 0.00 0.00 2.44; Ti 0.00 0.00 -2.44; C 0.00 -2.14 2.14; C 0.00 2.14 2.14; C -2.14 0.00 -2.15; C 2.15 0.00 -2.15; N -2.15 -2.15 0.00; N -2.15 2.15 0.00; N 2.15 -2.15 0.00; N 2.15 2.15 0.00; N 0.00 -2.15 -2.16; N 0.00 2.15 -2.16; N -2.15 0.00 2.16; N 2.15 0.00 2.16"}}, "on the N site": {"solution energy, eV": {"against pure N": {"r²SCAN": 7.56, "PBEsol": 7.48, "RPBE": 6.55, "optB86b-vdW": 7.39}}, "agreement": "r²SCAN, PBEsol, RPBE and optB86b-vdW put it from 6.55 to 7.56 eV, a spread of 13% of r²SCAN's value.", "in r²SCAN": {"guest's nearest atoms' distances, Å": {"Ti": [2.41, 2.41, 2.43, 2.43, 2.43, 2.43], "C": [3.03, 3.03, 3.03, 3.03, 3.04, 3.04, 3.05, 3.05], "N": [3.05, 3.05, 3.06, 3.06]}, "guest's Bader charge, e": -0.89, "guest's Bader volume, Å³": 18.1, "guest's moment, μB": 0.0, "relaxation volume, Å³": 18.4, "those distances in the perfect crystal, Å": {"Ti": [2.14, 2.14, 2.14, 2.14, 2.17, 2.17]}, "guest's distance from the site, Å": 0.0, "largest move of a host atom, Å": 0.3, "strain energy of the fixed cell, eV": 0.24, "atoms around the guest (x y z from it, Å)": "Ti 0.00 0.00 -2.41; Ti 0.00 0.00 2.41; Ti 0.00 2.43 0.00; Ti 0.00 -2.43 0.00; Ti 2.43 0.00 0.01; Ti -2.43 0.00 0.01; C 2.14 -2.14 0.00; C 2.14 2.14 0.00; C -2.14 -2.14 0.00; C -2.14 2.14 0.00; C 0.00 2.15 -2.15; C 0.00 -2.15 -2.15; C 2.15 0.00 2.16; C -2.15 0.00 2.16; N 0.00 -2.15 2.17; N 0.00 2.15 2.17; N 2.15 0.00 -2.17; N -2.15 0.00 -2.17"}}, "added, as an interstitial": {"solution energy, eV": {"r²SCAN": 10.48, "PBEsol": 10.23, "RPBE": 9.75, "optB86b-vdW": 10.1}, "agreement": "r²SCAN, PBEsol, RPBE and optB86b-vdW put it from 9.75 to 10.48 eV, a spread of 7% of r²SCAN's value.", "in r²SCAN": {"form": "The guest is on a site of C, 0.13 Å from its centre. Empty or shared site: C (2.9 Å from the guest). An atom of C (2.3 Å from the guest) lies off the sites, 1.29 Å from an atom of C. An atom of C (3.3 Å from the guest) lies off the sites, 1.29 Å from an atom of C.", "guest's nearest atoms' distances, Å": {"C": [2.31], "Ti": [2.4, 2.4, 2.43, 2.44, 2.44, 2.5], "N": [2.99, 2.99]}, "guest's Bader charge, e": -0.87, "guest's Bader volume, Å³": 17.9, "guest's moment, μB": 0.0, "relaxation volume, Å³": 27.1, "atoms around the guest (x y z from it, Å)": "C 1.90 0.00 -1.32; Ti -0.09 -2.39 0.13; Ti -0.09 2.39 0.13; Ti -0.15 0.00 -2.43; Ti -2.44 0.00 0.07; Ti 2.39 0.00 0.49; Ti -0.11 0.00 2.50; N -0.09 2.14 -2.09; N -0.09 -2.14 -2.09; N 2.07 2.19 0.17; N 2.07 -2.19 0.17; C -2.23 0.00 -2.07; N -2.23 2.15 0.08; N -2.23 -2.15 0.08; C -0.09 2.15 2.25; C -0.09 -2.15 2.25; N 2.04 0.00 2.41; N -2.24 0.00 2.24; C 2.00 0.00 -2.60", "strain energy of the fixed cell, eV": 0.51}}}, "run_times": ["r²SCAN relaxation of the perfect supercell, in our DFT code (128 atoms): 63 s on 16 vCPUs (AMD EPYC).", "r²SCAN single points at the full cutoff, on the fine mesh with a search for lower electronic states, and on the coarse mesh, in our DFT code, 4 runs (128 to 129 atoms): 909 to 5,374 s each on 16 vCPUs (AMD EPYC, Intel Xeon).", "single points in PBEsol, RPBE, optB86b-vdW, in our DFT code, 5 runs (128 to 129 atoms): 143 to 763 s each on 8 vCPUs (AMD EPYC, AMD EPYC 9755).", "relaxations of a reference crystal or molecule in each functional, in our DFT code, 10 runs (1 to 8 atoms): 5 to 119 s each on 8 vCPUs (AMD EPYC, Intel Xeon).", "a search for single sites' forms with the learned potential PET-OMat-S 1.0, which only proposes structures, 3 runs (128 atoms): 51 to 91 s each on 4 vCPUs (AMD EPYC, Intel Xeon).", "r²SCAN relaxations of one site, in our DFT code, 3 runs (128 atoms): 106 to 296 s each on 8 vCPUs (AMD EPYC, Intel Xeon).", "r²SCAN single points at the full cutoff, on the fine mesh with a search for lower electronic states, and on the coarse mesh, in our DFT code, 4 runs (128 to 129 atoms): 409 to 922 s each on 32 vCPUs (AMD EPYC, AMD EPYC 9755, Intel Xeon).", "a search for forms and paths with the learned potential PET-OMat-S 1.0, which only proposes structures (129 atoms): 2,987 s on 8 vCPUs (AMD EPYC).", "a stretch of the search for the lowest path, which is many r²SCAN relaxations and elastic bands, in our DFT code, 8 runs (129 atoms): 5 to 3,267 s each on 16 vCPUs (Intel Xeon)."]}